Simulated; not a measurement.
{"property": "local vibrational modes of a defect", "host": "SiGe, ordered as zinc blende (the real alloy is random)", "formula": "SiGe", "defect": "C on a site of Si paired with an interstitial H", "symbol": "C_Si–H_i", "charge": "0", "space_group_of_the_host": "F-43m", "series": ["Local modes of an interstitial H paired with another defect, in SiGe, ordered as zinc blende (the real alloy is random)", "Local modes of C_Si–H_i in SiGe, ordered as zinc blende (the real alloy is random), by charge", "Local modes of C_Si–H_i(0) across hosts"], "method": "Every value is calculated by DFT, and not measured, in the plane-wave PAW program VASP 6.6.1, and is in the meta-GGA r²SCAN unless it's under another method's name. The cell has 64 sites, on the lattice of r²SCAN in our DFT code, with a shifted 2×2×2 k-mesh, a cutoff of 500 eV and the PAW files C_GW_new, Ge_d, H_GW and Si. Each run began with a rough one in PBEsol. The form and spin that it starts from were the lowest at this charge in HSE06, in a search of many sites, shapes and spins in our DFT code, on an earlier build, in which this charge is stable for some Fermi levels. That leaves out states whose carrier spreads into the host's bands. Such a search misses a lower form in about 4% of cases. r²SCAN relaxed that start, and moved each light atom (H#1 and C#2) by ±0.02 Å along three axes. The other force constants began as the perfect supercell's in r²SCAN, with guessed springs for new bonds. Those that a local mode needs were then calculated, by further moves along it, until at least 95% of it lay along calculated moves. That analysis is by our own code. To compare methods, r²SCAN, the screened hybrid HSE06 and the GGAs PBEsol and RPBE were each set to relax the defect in a cell of 64 sites with one k-point, and to move it there along the highest of those modes, up to three (only the highest of a degenerate set), allowing for a small change in their shape. All keep that one lattice. Each method's own would change its values. A stretch's anharmonic levels solve Schrödinger's equation on r²SCAN's curve along that mode alone. That leaves out its coupling to bends, rotation and the neighbours' own motion, which matters most for H between two atoms or in a strong hydrogen bond. There is no dispersion term, spin–orbit coupling, temperature or zero-point expansion of the lattice.", "lab_check": "For modes of H, r²SCAN passed a check against 43 measured lines, mostly stretches, in Si, Ge, III–V and II–VI compounds and oxides. Taking the anharmonic fundamental where one is given, it was 3.3% off on average and 12% at worst, and its changes between defects in one host were 15% off, with the right sign in all 61 that were over 3%. Ten of those stretches have only a harmonic value, which was 5% too high on average. With the same anharmonic shifts, HSE06 was about 4% off (mostly too high), PBEsol 6% (mostly too low) and RPBE 3%. For modes of heavier atoms, r²SCAN passed a check against 45 measured lines in semiconductors, with none in an oxide. It found no mode for one. Its harmonic values of the rest were 2.0% off on average and 9% at worst, and its changes between defects in one host were 8% off, with the right sign in 269 of the 270 that were over 3%. HSE06 was about 2% off, and PBEsol and RPBE 3 to 4% too low. Over both H and heavier atoms, 45 isotope shifts were 4.6% off. Most of the measured lines were read in abstracts, reviews and tables, and no mode in a gap of the host's bands was among them.", "known_error": "No larger cell was tried in this host. In silicon, a cell of this size with this k-mesh mostly gave wavenumbers up to 3% lower than one of 216 sites, and another structure for H beside Pt or Ag. Harder PAW files at 950 eV changed 115 defects' modes by 0.5% on average and 7% at most. Moving every atom changed three defects' by at most 0.2%. A mode near a band's edge can count as local in one cell and not in another, and one can be missed if it's weakly localised, above all in a gap, or if it lies mostly on a displaced neighbour. Under 1,000 cm⁻¹ HSE06's values, which come from its forces, are now and then rough. ", "definitions": "A local mode here lies outside the perfect crystal's phonon bands (over 1% above their top, or in a gap and 2.5% clear of them), and has at least 30% of its kinetic energy on the light atoms and their neighbours. The defect's other atoms may have modes of their own, which are given apart, and only where they were calculated and lie over 2% above the bands. The point group is that of the atoms within about 3 Å of the defect, to 0.05 Å. Modes that it makes degenerate are given as one, at their mean, since the cell's shape and its k-points can split them, and can lower the point group too. Wavenumbers are harmonic unless they're called anharmonic, and are for each element's commonest isotope. Whether a mode shows in infrared absorption or Raman scattering isn't calculated. A light atom's force constants and own wavenumbers are with every other atom held, along its three principal axes, and aren't lines of a spectrum. Its quartiles are those of the wavenumbers among which its kinetic energy along that axis is shared once all atoms move. Inside the host's bands these are rough, since they rest mostly on the perfect crystal's force constants, and are no sharp lines. A small v is a vacancy.", "notes": ["The perfect host's force constants were calculated with the PAW file Ge_d_GW in place of Ge_d."], "structure_in_r²SCAN": {"shape": "One H lies between the sites, with 1 C at 1.11 Å and 4 Ge at 2.13 to 2.54 Å. One C lies 0.42 Å from a 4-fold site of Si, with 1 H at 1.11 Å and 3 Ge at 2.06 Å. Those two atoms are 1.11 Å apart.", "point_group": "C3v", "atoms_Å": {"H#1": "0.000 0.000 0.000", "C#2": "0.641 0.641 0.641", "Ge#3": "1.711 -0.757 1.711", "Ge#4": "1.711 1.711 -0.757", "Ge#5": "-0.756 1.711 1.711", "Ge#6": "-1.227 -1.227 -1.227"}, "largest_force_left_eV/Å": 0.002}, "electrons_in_r²SCAN": {"net_spin_μB": 1, "moments_in_the_atoms'_spheres_μB": {"C#2": 0.07, "Ge#6": 0.29}, "least_gap_within_one_spin_at_the_k_point_eV": 0.87, "energies_of_other_net_spins_above_it_unrelaxed_with_64_sites_and_one_k_point_eV": {"3 μB": 1.36}}, "top_of_the_host's_phonon_bands_in_r²SCAN": "416 cm⁻¹, from the force constants of a perfect cell of 216 sites.", "local_modes": [{"r²SCAN_wavenumber_cm⁻¹": 2713, "degeneracy": 1, "lies": "552% above the host's phonon bands", "motion": "It mainly stretches C#2–H#1.", "shares_of_its_kinetic_energy": {"H#1": 0.92, "C#2": 0.08}, "moves_for_a_longest_of_1": {"H#1": "-0.58 -0.58 -0.58", "C#2": "0.05 0.05 0.05"}, "changes_of_bonds_with_those_moves": {"H#1–C#2": 1.08}, "direction_of_H#1's_move": "0° from a ⟨111⟩ direction", "isotopes_in_r²SCAN": [{"change": "D in place of H at H#1", "wavenumber_cm⁻¹": 1992, "shift_cm⁻¹": -720.9, "ratio_of_H's_to_D's": 1.362}, {"change": "¹³C in place of ¹²C at C#2", "wavenumber_cm⁻¹": 2705, "shift_cm⁻¹": -7.9}], "anharmonic_in_r²SCAN": {"fundamental_cm⁻¹": 2418, "change_from_the_harmonic_%": -10.9, "first_overtone_cm⁻¹": 4455, "fundamental_with_D_cm⁻¹": 1840, "ratio_of_H's_to_D's": 1.315, "change_in_C#2–H#1_in_Å_and_energy_in_eV": ["-0.294 2.255", "-0.147 0.388", "0.000 0.000", "0.147 0.189", "0.294 0.508", "0.441 0.750", "0.589 0.905", "0.736 1.132"]}, "by_method_with_64_sites_and_one_k_point_cm⁻¹": {"r²SCAN": 2711, "HSE06": 2812, "PBEsol": 2618, "RPBE": 2685}, "methods'_range_as_%_of_their_mean": 7.2}, {"r²SCAN_wavenumber_cm⁻¹": 940, "degeneracy": 2, "split_in_this_cell_into_cm⁻¹": [940, 940], "lies": "126% above the host's phonon bands", "motion": "H#1 moves across its bond to C#2: a bend, or wag.", "shares_of_its_kinetic_energy": {"H#1": 0.92, "C#2": 0.07}, "isotopes_in_r²SCAN": [{"change": "D in place of H at H#1", "wavenumber_cm⁻¹": 704, "shift_cm⁻¹": -236.4, "ratio_of_H's_to_D's": 1.336}, {"change": "¹³C in place of ¹²C at C#2", "wavenumber_cm⁻¹": 938, "shift_cm⁻¹": -2.5}], "by_method_with_64_sites_and_one_k_point_cm⁻¹": {"r²SCAN": 937, "HSE06": 947, "PBEsol": 889, "RPBE": 909}, "methods'_range_as_%_of_their_mean": 6.3}, {"r²SCAN_wavenumber_cm⁻¹": 552, "degeneracy": 2, "split_in_this_cell_into_cm⁻¹": [552, 551], "lies": "33% above the host's phonon bands", "shares_of_its_kinetic_energy": {"C#2": 0.85, "H#1": 0.06, "Ge#3": 0.03, "Ge#4": 0.03, "Ge#5": 0.03}, "isotopes_in_r²SCAN": [{"change": "D in place of H at H#1", "wavenumber_cm⁻¹": 525, "shift_cm⁻¹": -26.3, "ratio_of_H's_to_D's": 1.05}, {"change": "¹³C in place of ¹²C at C#2", "wavenumber_cm⁻¹": 533, "shift_cm⁻¹": -18.5}], "by_method_with_64_sites_and_one_k_point_cm⁻¹": {"r²SCAN": 564, "HSE06": 579, "PBEsol": 558, "RPBE": 558}, "methods'_range_as_%_of_their_mean": 3.8}, {"r²SCAN_wavenumber_cm⁻¹": 486, "degeneracy": 1, "lies": "17% above the host's phonon bands", "shares_of_its_kinetic_energy": {"C#2": 0.79, "H#1": 0.06, "Ge#3": 0.02, "Ge#4": 0.02, "Ge#5": 0.02}, "moves_for_a_longest_of_1": {"H#1": "-0.57 -0.57 -0.57", "C#2": "-0.58 -0.58 -0.58", "Ge#3": "0.05 0.01 0.05", "Ge#4": "0.05 0.05 0.01", "Ge#5": "0.01 0.05 0.05"}, "changes_of_bonds_with_those_moves": {"C#2–Ge#4": 0.25, "C#2–Ge#5": 0.25, "C#2–Ge#3": 0.25}, "direction_of_C#2's_move": "0° from a ⟨111⟩ direction", "isotopes_in_r²SCAN": [{"change": "D in place of H at H#1", "wavenumber_cm⁻¹": 471, "shift_cm⁻¹": -15.0, "ratio_of_H's_to_D's": 1.032}, {"change": "¹³C in place of ¹²C at C#2", "wavenumber_cm⁻¹": 471, "shift_cm⁻¹": -14.9}]}], "light_atoms_in_r²SCAN": [{"atom": "H#1", "neighbours_Å": {"C#2": 1.11}, "principal_axes": [{"axis": "-0.58 -0.58 -0.58", "force_constant_eV/Å²": 25.3, "own_wavenumber_cm⁻¹": 2611, "quartiles_cm⁻¹": [2710, 2710, 2710]}, {"axis": "-0.04 -0.69 0.72", "force_constant_eV/Å²": 3.1, "own_wavenumber_cm⁻¹": 915, "quartiles_cm⁻¹": [940, 940, 940]}, {"axis": "-0.82 0.44 0.38", "force_constant_eV/Å²": 3.1, "own_wavenumber_cm⁻¹": 915, "quartiles_cm⁻¹": [940, 940, 940]}], "harmonic_zero_point_energy_saved_by_D_meV": 78}, {"atom": "C#2", "neighbours_Å": {"H#1": 1.11, "Ge#4": 2.06, "Ge#5": 2.06, "Ge#3": 2.06}, "principal_axes": [{"axis": "-0.58 -0.58 -0.58", "force_constant_eV/Å²": 33.3, "own_wavenumber_cm⁻¹": 869, "quartiles_cm⁻¹": [490, 490, 490]}, {"axis": "-0.69 -0.04 0.72", "force_constant_eV/Å²": 14.3, "own_wavenumber_cm⁻¹": 569, "quartiles_cm⁻¹": [550, 550, 550]}, {"axis": "0.44 -0.82 0.38", "force_constant_eV/Å²": 14.3, "own_wavenumber_cm⁻¹": 569, "quartiles_cm⁻¹": [550, 550, 550]}]}], "bonds_by_method_with_64_sites_and_one_k_point_Å": {"H#1–C#2": {"r²SCAN": 1.11, "HSE06": 1.105, "PBEsol": 1.125, "RPBE": 1.115}}, "host_crystal": {"primitive_cell_Å": ["2.7734 -2.7734 0.0000", "-2.7734 0.0000 -2.7734", "2.7734 2.7734 0.0000"], "supercell_matrices": {"64 sites": [[2, 4, 2], [2, 0, 2], [2, 0, -2]]}}, "run_times": ["r²SCAN relaxation, force constants and local modes, in VASP, in the small cell, on a 2×2×2 k-mesh (65 atoms): 9,280 s on 32 vCPUs (Intel Xeon).", "r²SCAN relaxation and displacements, in VASP, in the small cell (65 atoms): 1,756 s on 16 vCPUs (AMD EPYC).", "HSE06 relaxation and displacements, in VASP, in the small cell (65 atoms): 3,969 s on 32 vCPUs (AMD EPYC).", "PBEsol relaxation and displacements, in VASP, in the small cell (65 atoms): 960 s on 16 vCPUs (AMD EPYC).", "RPBE relaxation and displacements, in VASP, in the small cell (65 atoms): 731 s on 16 vCPUs (AMD EPYC).", "r²SCAN single point at another spin, in VASP, in the small cell (65 atoms): 166 s on 16 vCPUs (AMD EPYC)."]}